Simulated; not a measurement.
{"material": "P-4m2 AlGaAs₂(100) [zincblende (110)] on R-3 CaSnF₆(01-12)", "family": "junctions of semiconductors and insulators", "design": {"substrate": "CaSnF6", "film": "AlGaAs2", "fit": 1}, "method": "One abrupt interface between two stoichiometric slabs in vacuum, at 0 K, with the film strained to the substrate. Indices are on the axes of each space group's standard setting. Each crystal was relaxed beforehand in r²SCAN+rVV10 in VASP. The learned potential PET-MAD ranked its faces and endings, and with D3 chose the arrangement, and but for magnetic metals and some other magnets set the film's thinning and inner displacements and each slab's far face, which DFT holds as they are. r²SCAN+rVV10 in our DFT code (PAW, 480 eV, dipole correction) relaxed up to 6 Å on each side of the interface, and the same atoms of each slab alone, for up to three pairs of endings. The values are those of the pair with the highest work of separation less the cost of its two cuts, which is the potential's less what the bare slabs gain in DFT. Band edges are those of the unstrained bulk crystals in HSE06, plus any spin–orbit shift from r²SCAN in VASP, lined up by the atoms' potentials in each slab's middle, and followed to the interface along any field there.", "check_against_measurements": {"summary": "The valence offsets were compared with published measurements on 103 pairs, whatever face was measured, and the conduction offsets on 40, many of them derived from measured gaps. They were 0.91 and 0.93 eV off (root mean square). Half of the valence offsets were within 0.38 eV, but 19 missed by over 1 eV, and the worst by 3.9 eV. Sorted afterwards, those with a face that is said to be made neutral by a partly filled plane, or with a warning of a field, did no better than predicting no change, and those with a gap of over 6 eV were about 1.2 eV off. The work and the dipole are unchecked. About a fifth of the library was added after this comparison: most of its magnets, ordered alloys and semimetals, every crystal of over 24 atoms, and those with Pr, Nd or a noble gas.", "properties": {"valence offset": {"bar": "missed, with a mean error in a change of 0.92 eV, against a bar of 0.35 and 1.76 for predicting no change", "least_change_taken_as_resolved": "0.95 eV"}, "conduction offset": {"bar": "missed, with a mean error in a change of 0.70 eV, against a bar of 0.35 and 1.42 for predicting no change", "least_change_taken_as_resolved": "0.95 eV"}}}, "known_limit": "Our DFT code often warns that a k-mesh, which is shifted off Γ, lacks the crystal's symmetry. For 107 bulk crystals with that warning, the HSE06 gaps were within 0.1 eV of VASP's. Its effect on the slabs is untested.", "warnings": ["Under this face, AlGaAs₂'s ordered cell has planes with unlike shares of Ga and Al, where a random alloy's are alike. So its bare levels and the values belong to this ordering and ending, and needn't be the alloy's.", "AlGaAs₂ is a small ordered cell, which stands for a crystal whose mixed atoms are usually disordered. Its gap and band edges may differ from a random one's by a few tenths of an eV.", "Nothing tests how far the two crystals would react in time, or whether this interface could be grown. Other faces, endings or oxygen contents can give very different values."], "caution": "Some of these results are doubtful; see the notes after them.", "substrate": {"formula": "CaSnF6", "space_group": "R-3", "lattice_lengths_A": [5.176, 5.176, 15.222], "face": "(01-12)", "cells_in_the_ending": 1, "outer_planes_before_relaxing": "F, F₂ at 1.2 Å, CaSn at 1.8 Å, F₂ at 2.4 Å (the cut goes through a plane of F₂, and leaves it partly filled, with F)", "on_the_relaxed_bare_face": "each element's outermost atom lies at a depth of 0.0 Å for F, 1.6 Å for Ca and 1.6 Å for Sn", "hse06_gap_eV": 7.97, "r2scan_rvv10_gap_without_spin_orbit_coupling_eV": 6.47, "spin_orbit_coupling_included": true, "bare_ionisation_energy_eV": 11.06, "bare_electron_affinity_eV": 3.09}, "film": {"formula": "AlGaAs2", "space_group": "P-4m2", "lattice_lengths_A": [3.996, 3.996, 5.672], "face": "(100)", "cells_in_the_ending": 1, "outer_planes_before_relaxing": "AlAs, GaAs at 2.0 Å", "on_the_relaxed_bare_face": "each element's outermost atom lies at a depth of 0.0 Å for As, 0.7 Å for Al and 2.1 Å for Ga", "note": "The lattice lengths are the unstrained crystal's, and the bare levels the strained film's.", "hse06_gap_eV": 1.75, "r2scan_rvv10_gap_without_spin_orbit_coupling_eV": 1.46, "spin_orbit_coupling_included": true, "bare_ionisation_energy_eV": 5.44, "bare_electron_affinity_eV": 3.69}, "fit": "4 cells of AlGaAs₂(100) on 3 of CaSnF₆(01-12), with [001] along [01-1-1], in 91.4 Å² and 216 atoms; the film is strained by +3.8% and −2.8% in the plane and −0.8% along its normal", "values": {"valence_offset_eV": 6.61, "conduction_offset_eV": 0.39, "work_of_separation_J_per_m2": 0.74, "shortest_distance_across_A": 1.85, "interface_dipole_eV": 0.99, "alignment": "staggered (type II), with the lower conduction edge in CaSnF₆ and the higher valence edge in AlGaAs₂"}, "standard_errors": {}, "definitions": {"valence_offset_eV": "The film's valence edge less the substrate's.", "conduction_offset_eV": "The film's conduction edge less the substrate's.", "work_of_separation_J_per_m2": "The energy to part the interface into two relaxed slabs, with the film still strained.", "shortest_distance_across_A": "The shortest distance between an atom of the substrate and one of the film.", "interface_dipole_eV": "How far joining raises the film's levels against the substrate's, from where a common vacuum level puts them."}, "search": ["the learned potential PET-MAD, with D3's dispersion, relaxed 32 placings of 2 pairs of endings, and has a work of separation of 0.88 J/m² for this one", "CaSnF₆ ends, before relaxing and in one cell of its face, in F, F₂ at 1.2 Å, CaSn at 1.8 Å, F₂ at 2.4 Å (the cut goes through a plane of F₂, and leaves it partly filled, with F)", "AlGaAs₂ ends, before relaxing and in one cell of its face, in AlAs, GaAs at 2.0 Å", "AlGaAs₂'s indices are on its ordered cell's axes, and its (100) is the (110) face of its parent zincblende"], "other_endings": ["in the same DFT with AlGaAs₂ ending in GaAs, AlAs at 2.0 Å, which ranks 0.25 J/m² behind: valence offset +6.11 eV, conduction offset −0.11 eV, dipole +0.57 eV and work of separation 0.49 J/m², with a bare ionisation energy of 5.52 eV for AlGaAs₂ and Ga–F nearest across (its joined cell's furthest atom, of F, moved 0.89 Å; less sure, for a rearranged bare slab)"], "bonding": "shortest distance across 1.85 Å (Al–F, the film's atom first); contacts within 1.17 times their covalent radii and 0.7 Å of both atoms' shortest: Al–F 3.3 per nm² at 1.85–1.89 Å, As–Ca 3.3 per nm² at 3.03–3.17 Å", "structure": {"cell_A": [[0.0, 5.889, 0.0], [-15.529, 0.0, 0.0], [0.0, 0.0, 56.0]], "symbols": "F F F Ca Sn F F F F F F Ca Sn F F F F F F Ca Sn F F F F F F Ca Sn F F F F F F Ca Sn F F F F F F Ca Sn F F F F F F Ca Sn F F F F F F Ca Sn F F F F F F Ca Sn F F F F F F Ca Sn F F F F F F Ca Sn F F F F F F Ca Sn F F F F F F Ca Sn F F F F F F Ca Sn F F F F F F Ca Sn F F F Ga As Al As Ga As Al As Ga As Al As Ga As Al As Ga As Al As Ga As Al As Ga As Al As Ga As Al As Ga As Al As Ga As Al As Ga As Al As Ga As Al As Ga As Al As Ga As Al As Ga As Al As Ga As Al As Ga As Al As Ga As Al As Ga As Al As Ga As Al As Ga As Al As Ga As Al As Ga As Al As Ga As Al As", "substrate_atoms": 120, "positions_from_the_learned_potential_A": [[-6.84, 5.85, 6.79], [-8.59, 3.86, 7.91], [-9.32, 0.7, 7.97], [-10.29, 2.58, 8.59], [-7.7, 5.56, 8.48], [-6.17, 4.45, 9.1], [-6.91, 1.38, 9.13], [-8.47, 5.27, 10.29], [-9.54, 2.3, 10.65], [-5.98, 0.3, 11.83], [-6.76, 3.02, 11.84], [-7.76, 4.95, 12.42], [-10.35, 2.01, 12.42], [-8.76, 1.0, 13.01], [-9.55, 3.71, 13.02], [-5.97, 1.7, 14.21], [-6.97, 4.59, 14.5], [-8.57, 2.58, 15.69], [-9.36, 5.29, 15.69], [-10.35, 1.34, 16.28], [-7.76, 4.28, 16.28], [-6.17, 3.27, 16.87], [-6.96, 0.1, 16.88], [-8.56, 3.98, 18.07], [-9.56, 0.97, 18.36], [-5.98, 4.85, 19.55], [-6.77, 1.68, 19.56], [-7.76, 3.61, 20.15], [-10.35, 0.67, 20.15], [-8.78, 5.53, 20.79], [-9.53, 2.35, 20.81], [-5.86, 0.37, 22.02], [-7.09, 3.13, 22.28], [-8.67, 1.25, 23.7], [-9.38, 4.1, 23.62], [-10.53, 0.09, 24.1], [-7.84, 2.98, 24.08], [-6.27, 1.98, 24.75], [-6.88, 4.6, 24.58], [-8.82, 2.87, 25.92], [-1.66, 5.85, 6.79], [-3.41, 3.86, 7.91], [-4.14, 0.7, 7.97], [-5.11, 2.58, 8.59], [-2.53, 5.56, 8.48], [-0.99, 4.45, 9.1], [-1.74, 1.38, 9.13], [-3.29, 5.27, 10.29], [-4.36, 2.3, 10.65], [-0.8, 0.3, 11.83], [-1.59, 3.02, 11.84], [-2.59, 4.95, 12.42], [-5.18, 2.01, 12.42], [-3.58, 1.0, 13.01], [-4.38, 3.71, 13.02], [-0.79, 1.7, 14.21], [-1.79, 4.59, 14.5], [-3.39, 2.58, 15.69], [-4.18, 5.29, 15.69], [-5.18, 1.34, 16.28], [-2.59, 4.28, 16.28], [-0.99, 3.27, 16.87], [-1.79, 0.1, 16.88], [-3.38, 3.98, 18.07], [-4.38, 0.97, 18.36], [-0.8, 4.85, 19.55], [-1.6, 1.68, 19.56], [-2.59, 3.61, 20.15], [-5.18, 0.67, 20.15], [-3.59, 5.54, 20.78], [-4.37, 2.35, 20.81], [-0.76, 0.38, 21.97], [-1.85, 3.25, 22.21], [-3.32, 1.33, 23.82], [-4.1, 3.94, 23.92], [-5.15, 0.06, 24.14], [-2.37, 3.03, 24.06], [-0.71, 2.02, 24.38], [-1.64, 4.79, 24.48], [-2.4, 2.88, 26.1], [-12.02, 5.85, 6.79], [-13.77, 3.86, 7.91], [-14.5, 0.7, 7.97], [-15.46, 2.58, 8.59], [-12.88, 5.56, 8.48], [-11.34, 4.45, 9.1], [-12.09, 1.38, 9.13], [-13.64, 5.27, 10.29], [-14.72, 2.3, 10.65], [-11.15, 0.3, 11.83], [-11.94, 3.02, 11.84], [-12.94, 4.95, 12.42], [-15.53, 2.01, 12.42], [-13.93, 1.0, 13.01], [-14.73, 3.71, 13.02], [-11.15, 1.7, 14.21], [-12.15, 4.59, 14.5], [-13.74, 2.58, 15.69], [-14.54, 5.29, 15.69], [-15.53, 1.34, 16.28], [-12.94, 4.28, 16.28], [-11.35, 3.27, 16.87], [-12.14, 0.1, 16.88], [-13.73, 3.98, 18.07], [-14.74, 0.97, 18.36], [-11.15, 4.85, 19.55], [-11.95, 1.68, 19.56], [-12.94, 3.61, 20.15], [-15.53, 0.67, 20.15], [-13.97, 5.53, 20.82], [-14.69, 2.33, 20.83], [-11.13, 0.41, 21.97], [-12.05, 3.34, 22.17], [-13.53, 1.23, 23.49], [-14.59, 3.85, 23.36], [-15.34, 0.01, 23.96], [-12.9, 3.03, 23.89], [-11.21, 2.24, 24.51], [-12.42, 4.83, 24.47], [-13.55, 2.81, 25.82], [-7.56, 4.47, 48.51], [-9.5, 3.26, 49.21], [-9.5, 1.96, 47.11], [-7.56, 0.48, 47.0], [-7.55, 4.88, 45.02], [-9.49, 3.38, 45.06], [-9.5, 1.95, 43.06], [-7.55, 0.46, 43.06], [-7.55, 4.89, 41.08], [-9.5, 3.41, 41.08], [-9.5, 1.95, 39.1], [-7.55, 0.46, 39.1], [-7.55, 4.89, 37.11], [-9.5, 3.41, 37.11], [-9.5, 1.95, 35.13], [-7.55, 0.46, 35.13], [-7.55, 4.89, 33.15], [-9.5, 3.41, 33.15], [-9.52, 1.95, 31.17], [-7.56, 0.47, 31.22], [-7.59, 4.9, 29.24], [-9.51, 3.44, 29.24], [-9.33, 1.87, 27.4], [-7.57, 0.27, 27.19], [-11.44, 4.47, 48.51], [-13.38, 3.26, 49.21], [-13.38, 1.96, 47.11], [-11.44, 0.48, 47.0], [-11.43, 4.88, 45.02], [-13.37, 3.38, 45.06], [-13.38, 1.95, 43.06], [-11.44, 0.46, 43.06], [-11.44, 4.89, 41.08], [-13.38, 3.41, 41.08], [-13.38, 1.95, 39.1], [-11.44, 0.46, 39.1], [-11.44, 4.89, 37.11], [-13.38, 3.41, 37.11], [-13.38, 1.95, 35.13], [-11.44, 0.46, 35.13], [-11.44, 4.89, 33.15], [-13.38, 3.41, 33.15], [-13.38, 1.97, 31.13], [-11.45, 0.46, 31.16], [-11.42, 4.97, 29.07], [-13.36, 3.45, 29.15], [-13.38, 1.8, 27.34], [-11.33, 0.51, 27.08], [-15.32, 4.47, 48.51], [-1.73, 3.26, 49.21], [-1.73, 1.96, 47.11], [-15.32, 0.48, 47.0], [-15.31, 4.88, 45.02], [-1.73, 3.38, 45.06], [-1.73, 1.95, 43.06], [-15.32, 0.46, 43.06], [-15.32, 4.89, 41.08], [-1.73, 3.41, 41.08], [-1.73, 1.95, 39.1], [-15.32, 0.46, 39.1], [-15.32, 4.89, 37.11], [-1.73, 3.41, 37.11], [-1.73, 1.95, 35.13], [-15.32, 0.46, 35.13], [-15.32, 4.89, 33.15], [-1.73, 3.41, 33.15], [-1.71, 1.93, 31.18], [-15.31, 0.45, 31.14], [-15.32, 4.91, 29.08], [-1.72, 3.36, 29.22], [-1.84, 1.72, 27.4], [-15.34, 0.4, 27.05], [-3.67, 4.47, 48.51], [-5.62, 3.26, 49.21], [-5.61, 1.96, 47.11], [-3.67, 0.48, 47.0], [-3.67, 4.88, 45.02], [-5.61, 3.38, 45.06], [-5.61, 1.95, 43.06], [-3.67, 0.46, 43.06], [-3.67, 4.89, 41.08], [-5.61, 3.41, 41.08], [-5.61, 1.95, 39.1], [-3.67, 0.46, 39.1], [-3.67, 4.89, 37.11], [-5.61, 3.41, 37.11], [-5.61, 1.95, 35.13], [-3.67, 0.46, 35.13], [-3.67, 4.89, 33.15], [-5.61, 3.41, 33.15], [-5.6, 1.92, 31.2], [-3.66, 0.43, 31.16], [-3.66, 4.83, 29.15], [-5.63, 3.4, 29.25], [-5.65, 1.49, 27.78], [-3.73, 0.24, 27.09]], "relaxed_positions_A": [[-6.84, 5.85, 6.79], [-8.59, 3.86, 7.91], [-9.32, 0.7, 7.97], [-10.29, 2.58, 8.59], [-7.7, 5.56, 8.48], [-6.17, 4.45, 9.1], [-6.91, 1.38, 9.13], [-8.47, 5.27, 10.29], [-9.54, 2.3, 10.65], [-5.98, 0.3, 11.83], [-6.76, 3.02, 11.84], [-7.76, 4.95, 12.42], [-10.35, 2.01, 12.42], [-8.76, 1.0, 13.01], [-9.55, 3.71, 13.02], [-5.97, 1.7, 14.21], [-6.97, 4.59, 14.5], [-8.57, 2.58, 15.69], [-9.36, 5.29, 15.69], [-10.35, 1.34, 16.28], [-7.76, 4.28, 16.28], [-6.17, 3.27, 16.87], [-6.96, 0.1, 16.88], [-8.56, 3.98, 18.07], [-9.56, 0.97, 18.36], [-5.98, 4.85, 19.55], [-6.77, 1.68, 19.56], [-7.76, 3.61, 20.15], [-10.35, 0.67, 20.15], [-8.74, 5.56, 20.7], [-9.55, 2.37, 20.72], [-5.8, 0.35, 22.01], [-7.14, 3.13, 22.24], [-8.67, 1.27, 23.61], [-9.4, 4.11, 23.53], [-10.48, 0.09, 24.17], [-7.87, 2.99, 24.07], [-6.26, 2.02, 24.68], [-6.92, 4.64, 24.48], [-8.85, 2.88, 25.87], [-1.66, 5.85, 6.79], [-3.41, 3.86, 7.91], [-4.14, 0.7, 7.97], [-5.11, 2.58, 8.59], [-2.53, 5.56, 8.48], [-0.99, 4.45, 9.1], [-1.74, 1.38, 9.13], [-3.29, 5.27, 10.29], [-4.36, 2.3, 10.65], [-0.8, 0.3, 11.83], [-1.59, 3.02, 11.84], [-2.59, 4.95, 12.42], [-5.18, 2.01, 12.42], [-3.58, 1.0, 13.01], [-4.38, 3.71, 13.02], [-0.79, 1.7, 14.21], [-1.79, 4.59, 14.5], [-3.39, 2.58, 15.69], [-4.18, 5.29, 15.69], [-5.18, 1.34, 16.28], [-2.59, 4.28, 16.28], [-0.99, 3.27, 16.87], [-1.79, 0.1, 16.88], [-3.38, 3.98, 18.07], [-4.38, 0.97, 18.36], [-0.8, 4.85, 19.55], [-1.6, 1.68, 19.56], [-2.59, 3.61, 20.15], [-5.18, 0.67, 20.15], [-3.55, 5.56, 20.68], [-4.39, 2.38, 20.73], [-0.7, 0.36, 21.96], [-1.92, 3.24, 22.19], [-3.37, 1.36, 23.77], [-4.11, 3.97, 23.9], [-5.15, 0.08, 24.26], [-2.39, 3.04, 24.07], [-0.72, 2.04, 24.29], [-1.63, 4.81, 24.4], [-2.39, 2.89, 26.08], [-12.02, 5.85, 6.79], [-13.77, 3.86, 7.91], [-14.5, 0.7, 7.97], [-15.46, 2.58, 8.59], [-12.88, 5.56, 8.48], [-11.34, 4.45, 9.1], [-12.09, 1.38, 9.13], [-13.64, 5.27, 10.29], [-14.72, 2.3, 10.65], [-11.15, 0.3, 11.83], [-11.94, 3.02, 11.84], [-12.94, 4.95, 12.42], [-15.53, 2.01, 12.42], [-13.93, 1.0, 13.01], [-14.73, 3.71, 13.02], [-11.15, 1.7, 14.21], [-12.15, 4.59, 14.5], [-13.74, 2.58, 15.69], [-14.54, 5.29, 15.69], [-15.53, 1.34, 16.28], [-12.94, 4.28, 16.28], [-11.35, 3.27, 16.87], [-12.14, 0.1, 16.88], [-13.73, 3.98, 18.07], [-14.74, 0.97, 18.36], [-11.15, 4.85, 19.55], [-11.95, 1.68, 19.56], [-12.94, 3.61, 20.15], [-15.53, 0.67, 20.15], [-13.92, 5.56, 20.71], [-14.71, 2.36, 20.74], [-11.07, 0.39, 21.97], [-12.08, 3.32, 22.14], [-13.57, 1.27, 23.42], [-14.57, 3.9, 23.32], [-15.31, 0.02, 24.05], [-12.9, 3.04, 23.89], [-11.21, 2.23, 24.44], [-12.39, 4.86, 24.39], [-13.56, 2.83, 25.79], [-7.56, 4.48, 48.5], [-9.5, 3.27, 49.2], [-9.49, 1.97, 47.1], [-7.55, 0.49, 46.99], [-7.55, 4.89, 45.01], [-9.49, 3.38, 45.05], [-9.49, 1.96, 43.05], [-7.55, 0.47, 43.05], [-7.55, 4.9, 41.07], [-9.49, 3.42, 41.07], [-9.49, 1.96, 39.09], [-7.55, 0.47, 39.09], [-7.55, 4.9, 37.11], [-9.49, 3.42, 37.11], [-9.49, 1.96, 35.12], [-7.55, 0.47, 35.12], [-7.55, 4.9, 33.14], [-9.49, 3.42, 33.14], [-9.52, 1.96, 31.17], [-7.56, 0.47, 31.18], [-7.58, 4.91, 29.21], [-9.51, 3.45, 29.21], [-9.34, 1.86, 27.39], [-7.56, 0.27, 27.12], [-11.44, 4.48, 48.5], [-13.38, 3.27, 49.2], [-13.38, 1.97, 47.1], [-11.44, 0.49, 46.99], [-11.43, 4.89, 45.01], [-13.37, 3.38, 45.05], [-13.38, 1.96, 43.05], [-11.44, 0.47, 43.05], [-11.44, 4.9, 41.07], [-13.38, 3.42, 41.07], [-13.38, 1.96, 39.09], [-11.44, 0.47, 39.09], [-11.44, 4.9, 37.11], [-13.38, 3.42, 37.11], [-13.38, 1.96, 35.12], [-11.44, 0.47, 35.12], [-11.44, 4.9, 33.14], [-13.38, 3.42, 33.14], [-13.38, 1.98, 31.13], [-11.45, 0.47, 31.14], [-11.41, 4.98, 29.08], [-13.35, 3.47, 29.14], [-13.39, 1.81, 27.34], [-11.35, 0.51, 27.06], [-15.32, 4.48, 48.5], [-1.73, 3.27, 49.2], [-1.73, 1.97, 47.1], [-15.32, 0.49, 46.99], [-15.31, 4.89, 45.01], [-1.73, 3.38, 45.05], [-1.73, 1.96, 43.05], [-15.32, 0.47, 43.05], [-15.32, 4.9, 41.07], [-1.73, 3.42, 41.07], [-1.73, 1.96, 39.09], [-15.32, 0.47, 39.09], [-15.32, 4.9, 37.11], [-1.73, 3.42, 37.11], [-1.73, 1.96, 35.12], [-15.32, 0.47, 35.12], [-15.32, 4.9, 33.14], [-1.73, 3.42, 33.14], [-1.72, 1.94, 31.18], [-15.31, 0.45, 31.13], [-15.32, 4.92, 29.09], [-1.71, 3.39, 29.2], [-1.84, 1.74, 27.41], [-15.35, 0.41, 27.06], [-3.67, 4.48, 48.5], [-5.62, 3.27, 49.2], [-5.61, 1.97, 47.1], [-3.67, 0.49, 46.99], [-3.67, 4.89, 45.01], [-5.61, 3.38, 45.05], [-5.61, 1.96, 43.05], [-3.67, 0.47, 43.05], [-3.67, 4.9, 41.07], [-5.61, 3.42, 41.07], [-5.61, 1.96, 39.09], [-3.67, 0.47, 39.09], [-3.67, 4.9, 37.11], [-5.61, 3.42, 37.11], [-5.61, 1.96, 35.12], [-3.67, 0.47, 35.12], [-3.67, 4.9, 33.14], [-5.61, 3.42, 33.14], [-5.61, 1.93, 31.2], [-3.67, 0.44, 31.14], [-3.66, 4.84, 29.16], [-5.64, 3.41, 29.22], [-5.64, 1.5, 27.75], [-3.72, 0.24, 27.08]], "largest_force_eV_per_A": 0.072}, "notes_on_the_results": {"warnings": ["CaSnF₆'s bare levels, and so the dipole, are those of its partly filled plane, and may be far from a real surface's. So may the line-up, where the crystals hardly bond.", "Alone, the slab of CaSnF₆ has rearranged, moving an atom of F by 1.5 Å. Its bare levels are that slab's, and the work is measured against it."]}, "run_times": ["structure search with the learned potential PET-MAD and D3 (216 atoms): 384 s on 16 vCPUs (Intel Xeon).", "r²SCAN+rVV10 potentials and edges of a bulk crystal in our DFT code, 2 runs (4 to 8 atoms): 6 to 7 s each on 16 vCPUs (AMD EPYC, Intel Xeon).", "HSE06 band edges of a bulk crystal in our DFT code, 2 runs (4 to 8 atoms): 7 to 9 s each on 16 vCPUs (AMD EPYC).", "r²SCAN+rVV10 relaxation of a slab in our DFT code, 5 runs (96 to 216 atoms): 158 to 3,357 s each on 16 vCPUs (Intel Xeon).", "r²SCAN+rVV10 single point of a slab in our DFT code, 5 runs (96 to 216 atoms): 130 to 797 s each on 16 vCPUs (Intel Xeon)."]}